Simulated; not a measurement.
{"material": "Fm-3m YN(100) on Pnma Sr₃SiO(100)", "family": "junctions of semiconductors and insulators", "design": {"substrate": "Sr3SiO", "film": "YN", "fit": 1}, "method": "One abrupt interface between two stoichiometric slabs in vacuum, at 0 K, with the film strained to the substrate. Indices are on the axes of each space group's standard setting. Each crystal was relaxed beforehand in r²SCAN+rVV10 in VASP. The learned potential PET-MAD ranked its faces and endings, and with D3 chose the arrangement, and but for magnetic metals and some other magnets set the film's thinning and inner displacements and each slab's far face, which DFT holds as they are. r²SCAN+rVV10 in our DFT code (PAW, 480 eV, dipole correction) relaxed up to 6 Å on each side of the interface, and the same atoms of each slab alone, for up to three pairs of endings. The values are those of the pair with the highest work of separation less the cost of its two cuts, which is the potential's less what the bare slabs gain in DFT. Band edges are those of the unstrained bulk crystals in HSE06, plus any spin–orbit shift from r²SCAN in VASP, lined up by the atoms' potentials in each slab's middle, and followed to the interface along any field there.", "check_against_measurements": {"summary": "The valence offsets were compared with published measurements on 103 pairs, whatever face was measured, and the conduction offsets on 40, many of them derived from measured gaps. They were 0.91 and 0.93 eV off (root mean square). Half of the valence offsets were within 0.38 eV, but 19 missed by over 1 eV, and the worst by 3.9 eV. Sorted afterwards, those with a face that is said to be made neutral by a partly filled plane, or with a warning of a field, did no better than predicting no change, and those with a gap of over 6 eV were about 1.2 eV off. The work and the dipole are unchecked. About a fifth of the library was added after this comparison: most of its magnets, ordered alloys and semimetals, every crystal of over 24 atoms, and those with Pr, Nd or a noble gas.", "properties": {"valence offset": {"bar": "missed, with a mean error in a change of 0.92 eV, against a bar of 0.35 and 1.76 for predicting no change", "least_change_taken_as_resolved": "0.95 eV"}, "conduction offset": {"bar": "missed, with a mean error in a change of 0.70 eV, against a bar of 0.35 and 1.42 for predicting no change", "least_change_taken_as_resolved": "0.95 eV"}}}, "known_limit": "Our DFT code often warns that a k-mesh, which is shifted off Γ, lacks the crystal's symmetry. For 107 bulk crystals with that warning, the HSE06 gaps were within 0.1 eV of VASP's. Its effect on the slabs is untested.", "warnings": ["Nothing tests how far the two crystals would react in time, or whether this interface could be grown. Other faces, endings or oxygen contents can give very different values."], "caution": "Some of these results are doubtful; see the notes after them.", "substrate": {"formula": "Sr3SiO", "space_group": "Pnma", "lattice_lengths_A": [7.107, 10.057, 7.12], "face": "(100)", "cells_in_the_ending": 1, "outer_planes_before_relaxing": "Sr₂, Sr₂Si₂O₂ at 1.6 Å", "on_the_relaxed_bare_face": "each element's outermost atom lies at a depth of 0.0 Å for Sr, 1.3 Å for O and 1.5 Å for Si", "hse06_gap_eV": 0.68, "r2scan_rvv10_gap_without_spin_orbit_coupling_eV": 0.47, "spin_orbit_coupling_included": true, "bare_ionisation_energy_eV": 2.04, "bare_electron_affinity_eV": 1.36}, "film": {"formula": "YN", "space_group": "Fm-3m", "lattice_lengths_A": [4.887, 4.887, 4.887], "face": "(100)", "cells_in_the_ending": 1, "outer_planes_before_relaxing": "YN, YN at 2.4 Å", "on_the_relaxed_bare_face": "each element's outermost atom lies at a depth of 0.0 Å for Y and 0.0 Å for N", "note": "The lattice lengths are the unstrained crystal's, and the bare levels the strained film's.", "hse06_gap_eV": 1.06, "r2scan_rvv10_gap_without_spin_orbit_coupling_eV": 0.55, "spin_orbit_coupling_included": true, "bare_ionisation_energy_eV": 4.02, "bare_electron_affinity_eV": 2.95}, "fit": "6 cells of YN(100) on 1 of Sr₃SiO(100), with [011] along [001], in 71.6 Å² and 190 atoms; the film is strained by +3.0% and −3.0% in the plane and +0.1% along its normal", "values": {"valence_offset_eV": -1.38, "conduction_offset_eV": -1.0, "work_of_separation_J_per_m2": 0.57, "shortest_distance_across_A": 2.7, "interface_dipole_eV": 0.59, "alignment": "a broken gap (type III), with the lower conduction edge in YN and the higher valence edge in Sr₃SiO"}, "standard_errors": {"valence_offset_eV": 0.2, "conduction_offset_eV": 0.2, "interface_dipole_eV": 0.2}, "definitions": {"valence_offset_eV": "The film's valence edge less the substrate's.", "conduction_offset_eV": "The film's conduction edge less the substrate's.", "work_of_separation_J_per_m2": "The energy to part the interface into two relaxed slabs, with the film still strained.", "shortest_distance_across_A": "The shortest distance between an atom of the substrate and one of the film.", "interface_dipole_eV": "How far joining raises the film's levels against the substrate's, from where a common vacuum level puts them.", "standard_errors": "Rough allowances for tied endings, a field in a slab, charge in r²SCAN's bands or a semimetal's gap on the k-mesh. They aren't statistical, and leave out the method's own error."}, "search": ["the learned potential PET-MAD, with D3's dispersion, relaxed 32 placings, and has a work of separation of 0.67 J/m² for this one", "Sr₃SiO ends, before relaxing and in one cell of its face, in Sr₂, Sr₂Si₂O₂ at 1.6 Å", "YN ends, before relaxing and in one cell of its face, in YN, YN at 2.4 Å"], "other_endings": [], "bonding": "shortest distance across 2.70 Å (N–Sr, the film's atom first); contacts within 1.17 times their covalent radii and 0.7 Å of both atoms' shortest: N–Sr 2.8 per nm² at 2.70–2.72 Å, Y–Sr 8.4 per nm² at 3.36–4.05 Å", "structure": {"cell_A": [[7.12, 0.0, 0.0], [0.0, 10.057, 0.0], [0.0, 0.0, 61.44]], "symbols": "Sr Sr Si Sr O O Sr Si Sr Sr Sr Sr Si Sr O O Sr Si Sr Sr Sr Sr Si Sr O O Sr Si Sr Sr Sr Sr Si Sr O O Sr Si Sr Sr Sr Sr Si Sr O O Sr Si Sr Sr Sr Sr Si Sr O O Sr Si Sr Sr Sr Sr Si Sr O O Sr Si Sr Sr Y N Y N Y N Y N Y N Y N Y N Y N Y N Y N Y N Y N Y N Y N Y N Y N Y N Y N Y N Y N Y N Y N Y N Y N Y N Y N Y N Y N Y N Y N Y N Y N Y N Y N Y N Y N Y N Y N Y N Y N Y N Y N Y N Y N Y N Y N Y N Y N Y N Y N Y N Y N Y N Y N Y N Y N Y N Y N Y N Y N", "substrate_atoms": 70, "positions_from_the_learned_potential_A": [[1.29, 0.06, 6.57], [1.29, 4.97, 6.57], [0.22, 7.54, 8.0], [3.93, 2.52, 7.64], [3.38, 0.05, 7.86], [3.38, 4.97, 7.86], [3.5, 7.54, 7.89], [0.12, 2.51, 8.12], [5.57, 9.89, 9.31], [5.58, 5.19, 9.31], [2.04, 0.25, 9.93], [2.04, 4.78, 9.92], [3.63, 7.54, 11.28], [6.74, 2.51, 11.41], [7.11, 0.01, 11.42], [7.11, 5.01, 11.42], [0.33, 7.54, 11.39], [3.57, 2.52, 11.58], [5.16, 9.77, 13.0], [5.16, 5.32, 13.0], [1.6, 0.29, 13.35], [1.6, 4.74, 13.35], [7.1, 7.54, 14.83], [3.96, 2.51, 14.91], [3.56, 0.0, 14.95], [3.56, 5.03, 14.95], [3.16, 7.54, 14.99], [0.02, 2.51, 15.07], [5.52, 9.77, 16.55], [5.52, 5.32, 16.55], [1.96, 0.29, 16.9], [1.96, 4.74, 16.9], [3.58, 7.54, 18.39], [6.72, 2.51, 18.46], [0.0, 0.0, 18.5], [0.0, 5.03, 18.5], [0.4, 7.54, 18.55], [3.54, 2.51, 18.62], [5.16, 9.77, 20.1], [5.16, 5.32, 20.1], [1.6, 0.29, 20.46], [1.6, 4.74, 20.46], [7.1, 7.54, 21.94], [3.96, 2.51, 22.01], [3.56, 0.0, 22.06], [3.56, 5.03, 22.06], [3.16, 7.54, 22.1], [0.02, 2.51, 22.17], [5.52, 9.77, 23.66], [5.52, 5.32, 23.66], [1.96, 0.29, 24.01], [1.96, 4.74, 24.01], [3.55, 7.54, 25.33], [6.79, 2.51, 25.73], [0.0, 10.02, 25.59], [0.01, 5.06, 25.59], [0.42, 7.54, 25.58], [3.54, 2.52, 25.68], [5.06, 9.67, 27.12], [5.06, 5.42, 27.11], [1.57, 0.05, 27.71], [1.56, 4.96, 27.71], [7.09, 7.53, 28.89], [3.53, 2.52, 29.0], [3.68, 9.96, 29.13], [3.68, 5.1, 29.13], [2.99, 7.53, 29.8], [7.06, 2.5, 29.03], [5.8, 0.03, 30.34], [5.81, 4.98, 30.34], [5.9, 4.13, 54.87], [0.56, 2.46, 54.83], [4.12, 5.81, 52.49], [5.9, 4.13, 52.51], [5.9, 4.13, 50.04], [0.56, 5.81, 50.04], [0.56, 2.46, 47.59], [5.9, 4.13, 47.59], [5.9, 4.13, 45.15], [4.12, 2.46, 45.15], [4.12, 5.81, 42.7], [5.9, 4.13, 42.7], [5.9, 4.13, 40.26], [0.56, 5.81, 40.26], [4.12, 5.81, 37.81], [5.9, 4.13, 37.81], [5.93, 4.12, 35.35], [4.14, 2.46, 35.3], [4.1, 5.82, 33.1], [5.89, 4.19, 32.89], [5.9, 0.78, 54.87], [0.56, 9.16, 54.83], [4.12, 2.46, 52.49], [5.9, 0.78, 52.51], [5.9, 0.78, 50.04], [0.56, 2.46, 50.04], [0.56, 9.16, 47.59], [5.9, 0.78, 47.59], [5.9, 0.78, 45.15], [4.12, 9.16, 45.15], [4.12, 2.46, 42.7], [5.9, 0.78, 42.7], [5.9, 0.78, 40.26], [0.56, 2.46, 40.26], [4.12, 2.46, 37.81], [5.9, 0.78, 37.81], [5.93, 0.8, 35.34], [4.11, 9.16, 35.35], [4.09, 2.46, 33.01], [5.89, 0.73, 32.89], [5.9, 7.49, 54.87], [0.56, 5.81, 54.83], [4.12, 9.16, 52.49], [5.9, 7.49, 52.51], [5.9, 7.49, 50.04], [0.56, 9.16, 50.04], [0.56, 5.81, 47.59], [5.9, 7.49, 47.59], [5.9, 7.49, 45.15], [4.12, 5.81, 45.15], [4.12, 9.16, 42.7], [5.9, 7.49, 42.7], [5.9, 7.49, 40.26], [0.56, 9.16, 40.26], [4.12, 9.16, 37.81], [5.9, 7.49, 37.81], [5.91, 7.49, 35.38], [4.11, 5.82, 35.35], [4.1, 9.16, 33.1], [5.86, 7.48, 33.04], [2.34, 4.13, 54.87], [4.12, 2.46, 54.83], [0.56, 5.81, 52.49], [2.34, 4.13, 52.51], [2.34, 4.13, 50.04], [4.12, 5.81, 50.04], [4.12, 2.46, 47.59], [2.34, 4.13, 47.59], [2.34, 4.13, 45.15], [0.56, 2.46, 45.15], [0.56, 5.81, 42.7], [2.34, 4.13, 42.7], [2.34, 4.13, 40.26], [4.12, 5.81, 40.26], [0.56, 5.81, 37.81], [2.34, 4.13, 37.81], [2.31, 4.11, 35.36], [0.53, 2.46, 35.32], [0.6, 5.84, 33.0], [2.33, 4.12, 33.02], [2.34, 0.78, 54.87], [4.12, 9.16, 54.83], [0.56, 2.46, 52.49], [2.34, 0.78, 52.51], [2.34, 0.78, 50.04], [4.12, 2.46, 50.04], [4.12, 9.16, 47.59], [2.34, 0.78, 47.59], [2.34, 0.78, 45.15], [0.56, 9.16, 45.15], [0.56, 2.46, 42.7], [2.34, 0.78, 42.7], [2.34, 0.78, 40.26], [4.12, 2.46, 40.26], [0.56, 2.46, 37.81], [2.34, 0.78, 37.81], [2.31, 0.8, 35.36], [0.57, 9.16, 35.31], [0.6, 2.46, 32.76], [2.33, 0.79, 33.02], [2.34, 7.49, 54.87], [4.12, 5.81, 54.83], [0.56, 9.16, 52.49], [2.34, 7.49, 52.51], [2.34, 7.49, 50.04], [4.12, 9.16, 50.04], [4.12, 5.81, 47.59], [2.34, 7.49, 47.59], [2.34, 7.49, 45.15], [0.56, 5.81, 45.15], [0.56, 9.16, 42.7], [2.34, 7.49, 42.7], [2.34, 7.49, 40.26], [4.12, 9.16, 40.26], [0.56, 9.16, 37.81], [2.34, 7.49, 37.81], [2.34, 7.49, 35.41], [0.57, 5.82, 35.32], [0.6, 9.13, 32.98], [2.39, 7.49, 32.92]], "relaxed_positions_A": [[1.29, 0.06, 6.57], [1.29, 4.97, 6.57], [0.22, 7.54, 8.0], [3.93, 2.52, 7.64], [3.38, 0.05, 7.86], [3.38, 4.97, 7.86], [3.5, 7.54, 7.89], [0.12, 2.51, 8.12], [5.57, 9.89, 9.31], [5.58, 5.19, 9.31], [2.04, 0.25, 9.93], [2.04, 4.78, 9.92], [3.63, 7.54, 11.28], [6.74, 2.51, 11.41], [7.11, 0.01, 11.42], [7.11, 5.01, 11.42], [0.33, 7.54, 11.39], [3.57, 2.52, 11.58], [5.16, 9.77, 13.0], [5.16, 5.32, 13.0], [1.6, 0.29, 13.35], [1.6, 4.74, 13.35], [7.1, 7.54, 14.83], [3.96, 2.51, 14.91], [3.56, 0.0, 14.95], [3.56, 5.03, 14.95], [3.16, 7.54, 14.99], [0.02, 2.51, 15.07], [5.52, 9.77, 16.55], [5.52, 5.32, 16.55], [1.96, 0.29, 16.9], [1.96, 4.74, 16.9], [3.58, 7.54, 18.39], [6.72, 2.51, 18.46], [0.0, 0.0, 18.5], [0.0, 5.03, 18.5], [0.4, 7.54, 18.55], [3.54, 2.51, 18.62], [5.16, 9.77, 20.1], [5.16, 5.32, 20.1], [1.6, 0.29, 20.46], [1.6, 4.74, 20.46], [7.1, 7.54, 21.94], [3.96, 2.51, 22.01], [3.56, 0.0, 22.06], [3.56, 5.03, 22.06], [3.16, 7.54, 22.1], [0.02, 2.51, 22.17], [5.52, 9.77, 23.66], [5.52, 5.32, 23.66], [1.96, 0.29, 24.01], [1.96, 4.74, 24.01], [3.54, 7.54, 25.36], [6.8, 2.51, 25.71], [0.0, 10.02, 25.59], [0.0, 5.05, 25.59], [0.39, 7.54, 25.55], [3.51, 2.51, 25.73], [5.06, 9.7, 27.11], [5.06, 5.38, 27.11], [1.57, 0.05, 27.67], [1.57, 4.97, 27.67], [7.06, 7.53, 28.92], [3.48, 2.51, 29.03], [3.68, 9.97, 29.11], [3.68, 5.1, 29.12], [3.03, 7.53, 29.68], [7.03, 2.51, 29.04], [5.8, 0.03, 30.33], [5.8, 4.98, 30.34], [5.93, 4.14, 54.9], [0.58, 2.46, 54.86], [4.15, 5.82, 52.52], [5.92, 4.14, 52.54], [5.93, 4.14, 50.07], [0.59, 5.82, 50.07], [0.59, 2.47, 47.62], [5.93, 4.14, 47.62], [5.93, 4.14, 45.18], [4.15, 2.47, 45.18], [4.15, 5.82, 42.73], [5.93, 4.14, 42.73], [5.93, 4.14, 40.28], [0.59, 5.82, 40.28], [4.15, 5.82, 37.84], [5.93, 4.14, 37.84], [5.96, 4.12, 35.38], [4.17, 2.47, 35.34], [4.13, 5.83, 33.12], [5.92, 4.2, 32.95], [5.93, 0.79, 54.9], [0.58, 9.17, 54.86], [4.15, 2.47, 52.52], [5.92, 0.79, 52.54], [5.93, 0.79, 50.07], [0.59, 2.47, 50.07], [0.59, 9.17, 47.62], [5.93, 0.79, 47.62], [5.93, 0.79, 45.18], [4.15, 9.17, 45.18], [4.15, 2.47, 42.73], [5.93, 0.79, 42.73], [5.93, 0.79, 40.28], [0.59, 2.47, 40.28], [4.15, 2.47, 37.84], [5.93, 0.79, 37.84], [5.96, 0.81, 35.38], [4.14, 9.17, 35.39], [4.13, 2.47, 33.03], [5.92, 0.74, 32.94], [5.93, 7.49, 54.9], [0.58, 5.82, 54.86], [4.15, 9.17, 52.52], [5.92, 7.49, 52.54], [5.93, 7.5, 50.07], [0.59, 9.17, 50.07], [0.59, 5.82, 47.62], [5.93, 7.5, 47.62], [5.93, 7.5, 45.18], [4.15, 5.82, 45.18], [4.15, 9.17, 42.73], [5.93, 7.5, 42.73], [5.93, 7.5, 40.28], [0.59, 9.17, 40.28], [4.15, 9.17, 37.84], [5.93, 7.5, 37.84], [5.94, 7.49, 35.42], [4.14, 5.82, 35.39], [4.13, 9.16, 33.12], [5.89, 7.49, 33.09], [2.37, 4.14, 54.9], [4.14, 2.46, 54.86], [0.59, 5.82, 52.52], [2.36, 4.14, 52.54], [2.37, 4.14, 50.07], [4.15, 5.82, 50.07], [4.15, 2.47, 47.62], [2.37, 4.14, 47.62], [2.37, 4.14, 45.18], [0.59, 2.47, 45.18], [0.59, 5.82, 42.73], [2.37, 4.14, 42.73], [2.37, 4.14, 40.28], [4.15, 5.82, 40.28], [0.59, 5.82, 37.84], [2.37, 4.14, 37.84], [2.34, 4.12, 35.4], [0.57, 2.47, 35.37], [0.63, 5.84, 33.01], [2.37, 4.13, 33.06], [2.37, 0.79, 54.9], [4.14, 9.17, 54.86], [0.59, 2.47, 52.52], [2.36, 0.79, 52.54], [2.37, 0.79, 50.07], [4.15, 2.47, 50.07], [4.15, 9.17, 47.62], [2.37, 0.79, 47.62], [2.37, 0.79, 45.18], [0.59, 9.17, 45.18], [0.59, 2.47, 42.73], [2.37, 0.79, 42.73], [2.37, 0.79, 40.28], [4.15, 2.47, 40.28], [0.59, 2.47, 37.84], [2.37, 0.79, 37.84], [2.34, 0.81, 35.4], [0.6, 9.17, 35.36], [0.63, 2.47, 32.78], [2.36, 0.8, 33.06], [2.37, 7.49, 54.9], [4.14, 5.82, 54.86], [0.59, 9.17, 52.52], [2.36, 7.49, 52.54], [2.37, 7.5, 50.07], [4.15, 9.17, 50.07], [4.15, 5.82, 47.62], [2.37, 7.5, 47.62], [2.37, 7.5, 45.18], [0.59, 5.82, 45.18], [0.59, 9.17, 42.73], [2.37, 7.5, 42.73], [2.37, 7.5, 40.28], [4.15, 9.17, 40.28], [0.59, 9.17, 37.84], [2.37, 7.5, 37.84], [2.36, 7.5, 35.44], [0.6, 5.82, 35.36], [0.63, 9.14, 33.0], [2.4, 7.5, 33.02]], "largest_force_eV_per_A": 0.076}, "notes_on_the_results": {"warnings": ["The slab of YN carries a field, by which its levels are put 0.15 eV lower at the interface than in its middle. The values are less sure for that.", "In r²SCAN's narrower gaps the two crystals' bands overlap, so charge that passes between them may make the offsets too small."]}, "run_times": ["structure search with the learned potential PET-MAD and D3 (190 atoms): 250 s on 16 vCPUs (AMD EPYC).", "r²SCAN+rVV10 potentials and edges of a bulk crystal in our DFT code, 2 runs (2 to 20 atoms): 4 to 8 s each on 16 vCPUs (AMD EPYC).", "HSE06 band edges of a bulk crystal in our DFT code (20 atoms): 11 s on 60 vCPUs (AMD EPYC).", "HSE06 band edges of a bulk crystal in our DFT code (2 atoms): 5 s on 16 vCPUs (AMD EPYC).", "r²SCAN+rVV10 relaxation of a slab in our DFT code (190 atoms): 6,713 s on 16 vCPUs (Intel Xeon).", "r²SCAN+rVV10 single point of a slab in our DFT code (190 atoms): 3,084 s on 16 vCPUs (Intel Xeon).", "r²SCAN+rVV10 relaxation of a slab in our DFT code, 2 runs (70 to 120 atoms): 50 to 91 s each on 16 vCPUs (Intel Xeon).", "r²SCAN+rVV10 single point of a slab in our DFT code, 2 runs (70 to 120 atoms): 77 to 138 s each on 16 vCPUs (Intel Xeon)."]}